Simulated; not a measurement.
{"film": "amorphous In–Ga–Zn oxide (In:Ga:Zn = 3:2:1)", "defect": "a doubly ionised oxygen vacancy", "series": "Oxygen vacancies in whole cells of amorphous In–Ga–Zn oxides, from film to film", "method": "Plane-wave PAW DFT in our DFT code, at the one k-point (¼, ¼, ¼) and at the film's own fixed lattice. r²SCAN found the structures, with the middle of a smooth cutoff at 330 eV in the searches and then at 540 eV. HSE06, DD-PBE0 and HISS are single points at those structures, at 510 eV. DD-PBE0 has 1/ε∞ = 0.267 of exact exchange, by the film's calculated ε∞, and HISS is a double range-separated hybrid. An even number of electrons was relaxed without spin, and then tested for a lower magnetic state in r²SCAN, but not in the hybrids. \"HSE06, relaxed\" has each structure converged again in HSE06. The search alone was at the k-point (½, ½, ½). A site is named by the metals about its O in the perfect film. A vacancy's site is the O's place that is left over when all O are matched to those by the least movement. The vacancy was relaxed at every O, and again with each near O halfway into it. Further starts came from a learned potential, which relaxed nine hard shakes at every O, and annealed the 16 lowest sites for 16 ps at up to 900 K. The neutral vacancy was relaxed at every O and about the lowest ionised forms, with metals drawn together, but had no anneal of its own, which may raise the level. A neutral form counts only if it keeps its electrons, though one that gives them to the conduction band may lie lower. A minimum or a hop wasn't kept if its atoms that move over 0.5 Å (16 or more, for a neutral form) form a chain across the cell, and so join their own images. A glass can relax for good when it's disturbed. So at low or limiting minima the defect was undone and the film relaxed, and any gain of over 0.05 eV was added back there, and at each minimum that is nearer to that film than to the first. That test can miss a gain, so a low site may still owe some of its depth to one. It can also find a gain that a form hadn't taken, which puts that form too high. A vacancy's O was put back in its own place and in other holes, 24 of them for the lowest sites. Hops between those minima were then tried in rounds, the likeliest to carry the flow first, by nudged elastic bands, and each saddle was converged and relaxed down both sides. It gets the lesser of their gains, and lies no lower than either. A converged elastic band also joins its own ends, at its top, and a low one that failed to was run longer, with twice the images. A band can step over a narrow saddle or a gain, or pass through a minimum or a hop that spans the cell, and so may join its ends too low. A minimum's chain across the cell was counted from the first film. But once the search had ended, up to two refused minima of charge +2 were tested further, if they lay over 0.05 eV under the lowest and had no chain as counted from a film that had relaxed for good. Each was kept if it stayed that low after more tests for a gain, and also after allowing for its change against plain vacancies in a cell four times as large. A gain that those tests found was also added back at any kept minimum that is nearer to its film than to every earlier one. The long-range barrier is the top of the lowest way that was found from a site to its own periodic image, over the cell's lowest site, without the zero-point energy. The diffusivity D is that of one defect in equilibrium on the whole periodic network, as the mean of three axes. The search aims at the lowest way in any direction, so D is often that of one channel, which repeats from cell to cell. Rates are from harmonic transition-state theory with quantum modes and no thermal expansion, times Skodje and Truhlar's tunnelling factor for a parabolic barrier. A prefactor is one saddle's rate divided by exp(−barrier/kT), so it includes the zero-point energy, which the barrier leaves out. Every method's rate has r²SCAN's prefactor, in which any other mode within 15 cm⁻¹ of zero counts as 15. The modes are the whole cell's, at the search's settings. A site's share of the time includes its vibrations' free energy, and a rate from the lowest site counts only for that site's share. Only the sites and saddles that matter most were converged at 540 eV, and have their own hybrids and modes. The rest keep the search's energies, moved as those moved on average, though a hybrid can reorder them by a few tenths of an eV. A linear fit of ours, of the hybrids' energies to interatomic distances, then picked any further minima of charge +2 that a hybrid might put under the lowest, and up to three of those were converged too. One was passed over if it lay in another relaxed film, or if its own or a neighbour's undoing showed a gain in r²SCAN, or by that fit one of over half its depth in a hybrid. No value is the fit's. It also picked saddles to converge, where their assumed heights made a hybrid's way across seem too low or too high. A step's free energy is never taken as lower than that of either end. Where unconverged minima more than halved D in that way, the weightiest were converged too. A missed hop would make D too low, and a missed deeper site too high. A real film also has rarer and deeper sites than one cell, and other defects that trap, so fewer defects should move more slowly there. A formation energy has the Fermi level at the same method's conduction edge, with the atoms at rest, counts O from ½O₂ and H from ½H₂, and has Kumagai and Oba's correction for a charge's images, as the mean over the cell's converged structures at that charge. The level is the Fermi level at which the lowest forms that were found at the two charges tie, wherever they lie in the cell. It's counted from that edge, so one in the gap is negative. D is the vacancy's, as the net flow of O that it carries, and not a tracer's. D at the edge is for the Fermi level at the conduction edge, if the ionised vacancy freely becomes the cell's lowest neutral one, which is assumed not to move. That one's hops would raise it, and a lower neutral form would lower it. It leaves out the charge +1, and the change in vibrations between those two. In, Ga and Zn count as bonded to O within 2.65, 2.35 and 2.5 Å, and to H within 2.45, 2.2 and 2.25. A bond to O is broken or made if it passes that by 0.15 Å on both sides.", "film's_making": "The film is modelled by 8 cubic, periodic and stoichiometric cells of 174 atoms, with no surface and no hydrogen of their own. A learned potential cooled each from a melt, at 10 K/ps from 1,900 to 700 K, at no pressure. r²SCAN relaxed the cells to zero pressure, though a cube keeps a shear stress of about 1 GPa, and aged them: it put a vacancy (neutral, and +2) or a proton at each O, or a hydride beside each metal atom, relaxed, undid that and relaxed again, and kept any form that was over 0.04 eV lower with no O–O or metal–metal bond. A wider search can still find lower ones. A sputtered or ALD film isn't made so, and its structure may differ.", "known_errors": "An ionised vacancy's change fills much of so small a cell, so one cell's figures are rough. In six cells of different compositions, r²SCAN's search went on with more starts at every O, about 65% more hops and a longer anneal at 1,000 K. That found a lower way across in three, by 0.10 to 0.32 eV, and moved the barrier by 0.13 eV (root mean square; 9%) and D at 300 °C by 0.9 of a decade. In 12 cells the lowest site and the two weightiest saddles were converged again in a cell eight times as large, in r²SCAN at the lower cutoff and with no new search. The heights of 19 saddles moved by 0.27 eV (root mean square; 19% of the mean barrier), and by up to 0.8, while 5 didn't converge. None of those cells was of lowered density. A minimum that is nearer to several relaxed films than to the first takes the greatest of their gains, which may be too much. At the search's own sites every method takes r²SCAN's gain, which the lowest has in about a third of the cells. Some of a site's depth in a hybrid may be a gain of the film's that r²SCAN lacks. The remaining tests were of single hops in such films. At the full cutoff and with opposite finite differences, 12 hops' r²SCAN prefactors moved by 0.08 of a decade (root mean square; 20%), but the harmonic approximation itself wasn't tested. At the same structures, 31 r²SCAN barriers differed in VASP by 0.05 eV (root mean square; 6%). Against the RPA at the same structures, 36 barriers of defects with H were on average 12% lower in r²SCAN, and 7 to 8% in HSE06 and DD-PBE0, while HISS's scattered by 12%. For 24 of bare vacancies, the root mean square difference was 5% in HSE06 and DD-PBE0, 10% in r²SCAN and 14% in HISS.", "lab_check": "We found no measured barrier or rate that is known to be this defect's, so these values are unchecked. Models of films' anneals and transistors' drift that were built on like calculations have missed their tests against measurements.", "cell": {"name": "cell 7", "atoms": "In36 Ga24 Zn12 O102", "side_Å": 13.07, "film's_density_g/cm³": 6.15, "defects_per_cm³": "4e+20"}, "search": "770 relaxations and 630 tried hops gave 505 minima and 296 saddles that were kept. Of those, 8 sites and 6 tops were converged at 540 eV and kept, which in r²SCAN at 300 °C have 90% of the defect's time and 85% of the resistance. The main ones are given.", "lowest_sites": [{"site": "O 91 (In2Ga)", "film's_change": {"furthest_move": "In by 0.64 Å", "move_over_0.5_Å": "1 In", "bonds_broken": "1 In–O", "bonds_made": "2 In–O"}, "over_the_lowest_eV": {"r²SCAN": 0.0, "HSE06": 0.11, "DD-PBE0": 0.12, "HISS": 0.26, "HSE06, relaxed": 0.12}, "share_of_the_defect's_time_in_r²SCAN": {"100 °C": "11%", "400 °C": "7%"}}, {"site": "O 81 (InGa2)", "film's_change": {"furthest_move": "O by 0.88 Å", "move_over_0.5_Å": "6 O, 1 In, 1 Ga and 1 Zn", "bonds_broken": "3 In–O, 2 Ga–O and 2 Zn–O", "bonds_made": "1 In–O and 1 Ga–O"}, "over_the_lowest_eV": {"r²SCAN": 0.01, "HSE06": 0.0, "DD-PBE0": 0.0, "HISS": 0.0, "HSE06, relaxed": 0.0}, "share_of_the_defect's_time_in_r²SCAN": {"100 °C": "3%", "400 °C": "3%"}}, {"site": "O 91 (In2Ga)", "film's_change": {"furthest_move": "In by 0.88 Å", "move_over_0.5_Å": "2 In and 2 O", "bonds_broken": "3 In–O and 1 Ga–O", "bonds_made": "3 In–O"}, "over_the_lowest_eV": {"r²SCAN": 0.04, "HSE06": 0.12, "DD-PBE0": 0.13, "HISS": 0.22, "HSE06, relaxed": 0.08}, "share_of_the_defect's_time_in_r²SCAN": {"100 °C": "29%", "400 °C": "34%"}, "notes": ["Converging it again in HSE06 moved an atom by 0.5 Å, to the same structure as another site, so the two count once in relaxed HSE06."]}], "lowest_way_across_in_r²SCAN": {"steps": 13, "sites": "O 135 (In2Ga), O 158 (In3Zn), O 119 (In2GaZn), O 163 (In2Ga2), O 91 (In2Ga), O 138 (Ga2Zn2), O 123 (In2Zn2), O 135 (In2Ga)"}, "limiting_steps": [{"step": "O moves into the vacancy", "top": "a saddle", "sites": ["In2Zn2", "In2GaZn"], "O_moves_Å": 2.28, "film's_change": {"furthest_move": "O by 2.28 Å", "move_over_0.5_Å": "2 O and 1 Zn", "bonds_broken": "1 In–O, 1 Ga–O and 1 Zn–O", "bonds_made": "1 In–O, 1 Ga–O and 2 Zn–O"}, "moving_O's_metals": "Zn at 1.87 Å (4 O), In at 2.09 Å (6 O)", "atoms_within_3.5_Å_of_the_moving_O_xyz": "O 0.00 0.00 0.00; Zn -0.88 1.51 -0.64; In 0.80 0.21 1.91; Ga -2.01 -1.77 0.03; In 0.72 -0.16 -2.68; O -1.25 0.55 -2.49; O -0.61 -2.70 0.74; O 2.09 -1.54 1.58; O -3.09 -0.29 -0.29; O 2.77 1.05 1.05; In 1.22 -2.92 -0.22; O -0.88 3.04 0.65; O 0.85 -2.22 -2.25; O -0.11 -1.26 3.21", "imaginary_wavenumber_cm⁻¹": 107, "over_the_lowest_site_eV": {"r²SCAN": 1.07, "HSE06": 1.17, "DD-PBE0": 1.19, "HISS": 1.39, "HSE06, relaxed": 1.14}, "prefactor_from_r²SCAN's_lowest_site_THz": {"100 °C": 31.0, "200 °C": 32.0, "300 °C": 32.0, "400 °C": 33.0}, "share_of_the_network's_resistance_in_r²SCAN": {"100 °C": "45%", "400 °C": "24%"}, "sets_the_barrier_in": ["r²SCAN", "HSE06", "DD-PBE0", "HISS", "HSE06, relaxed"]}, {"step": "O moves into the vacancy", "top": "a saddle", "sites": ["In2Zn2", "In3Zn"], "O_moves_Å": 1.87, "film's_change": {"furthest_move": "O by 1.87 Å", "move_over_0.5_Å": "1 O, 1 In and 1 Zn", "bonds_broken": "1 In–O and 2 Zn–O", "bonds_made": "1 Zn–O"}, "moving_O's_metals": "Zn at 1.82 Å (4 O), In at 1.97 Å (5 O)", "atoms_within_3.5_Å_of_the_moving_O_xyz": "O 0.00 0.00 0.00; Zn -0.72 1.44 0.86; In 0.96 -0.35 -1.68; O -1.43 0.01 2.22; O 0.90 -2.48 -1.20; Ga -1.98 -1.67 1.31; Zn 2.30 1.95 0.63; O -1.20 2.83 -0.58; O 1.81 1.22 2.26; In 0.48 -0.08 3.27; O -0.54 -2.70 1.98; O -2.15 -2.61 -0.31; O 1.70 1.64 -2.45", "imaginary_wavenumber_cm⁻¹": 121, "over_the_lowest_site_eV": {"r²SCAN": 1.13, "HSE06": 1.26, "DD-PBE0": 1.3, "HISS": 1.62, "HSE06, relaxed": 1.29}, "prefactor_from_r²SCAN's_lowest_site_THz": {"100 °C": 170.0, "200 °C": 140.0, "300 °C": 120.0, "400 °C": 120.0}, "share_of_the_network's_resistance_in_r²SCAN": {"100 °C": "37%", "400 °C": "33%"}}, {"step": "O moves into the vacancy", "top": "a saddle", "sites": ["In2Ga2", "In2GaZn"], "O_moves_Å": 1.06, "film's_change": {"furthest_move": "O by 1.93 Å", "move_over_0.5_Å": "5 O", "bonds_broken": "3 In–O and 1 Zn–O", "bonds_made": "2 In–O and 3 Ga–O"}, "moving_O's_metals": "Ga at 1.85 Å (5 O), In at 2.09 Å (5 O), In at 2.46 Å (6 O)", "atoms_within_3.5_Å_of_the_moving_O_xyz": "O 0.00 0.00 0.00; Ga -1.20 -1.30 0.52; In 0.34 2.02 -0.42; In -0.42 -0.51 -2.36; In 0.00 0.97 2.60; O -1.24 -2.15 -1.38; O 0.89 1.23 -2.40; O -1.13 -0.69 2.55; O -1.96 0.84 -1.94; O 2.28 0.21 2.02; O -2.97 -0.78 0.59; O 0.11 2.72 1.58; O 2.54 2.04 -0.16; O -0.84 -3.01 1.12", "imaginary_wavenumber_cm⁻¹": 79, "over_the_lowest_site_eV": {"r²SCAN": 0.95, "HSE06": 1.05, "DD-PBE0": 1.06, "HISS": 1.16, "HSE06, relaxed": 1.06}, "prefactor_from_r²SCAN's_lowest_site_THz": {"100 °C": 49.0, "200 °C": 52.0, "300 °C": 53.0, "400 °C": 54.0}, "share_of_the_network's_resistance_in_r²SCAN": {"100 °C": "3%", "400 °C": "15%"}}], "long-range_barrier_eV": {"r²SCAN": 1.07, "HSE06": 1.17, "DD-PBE0": 1.19, "HISS": 1.39, "HSE06, relaxed": 1.14}, "its_range_across_methods": {"eV": 0.32, "percent_of_their_mean": 27}, "that_barrier_plus_the_lowest_site's_formation_energy_eV": {"r²SCAN": 3.16, "HSE06": 3.3, "DD-PBE0": 4.06, "HISS": 4.34, "HSE06, relaxed": 3.32}, "plainly_relaxed_vacancies_over_the_lowest_site_in_r²SCAN_eV": {"least": 0.0, "median": 1.26}, "level_(+2/0)_between_the_lowest_forms,_from_the_conduction_edge_eV": {"r²SCAN": 0.32, "HSE06": 0.17, "DD-PBE0": -0.19, "HISS": -0.1, "HSE06, relaxed": 0.12}, "diffusivity": {"100 °C": {"log10_of_D_in_cm²/s": {"r²SCAN": -15.9, "HSE06": -16.4, "DD-PBE0": -16.7, "HISS": -19.2, "HSE06, relaxed": -16.1}, "range_in_decades": 3.4, "log10_of_D_at_the_edge": {"r²SCAN": -15.9, "HSE06": -16.4, "DD-PBE0": -21.5, "HISS": -21.8, "HSE06, relaxed": -16.1}}, "200 °C": {"log10_of_D_in_cm²/s": {"r²SCAN": -12.9, "HSE06": -13.3, "DD-PBE0": -13.6, "HISS": -15.4, "HSE06, relaxed": -13.1}, "range_in_decades": 2.6, "log10_of_D_at_the_edge": {"r²SCAN": -12.9, "HSE06": -13.3, "DD-PBE0": -17.0, "HISS": -17.4, "HSE06, relaxed": -13.1}}, "300 °C": {"log10_of_D_in_cm²/s": {"r²SCAN": -10.9, "HSE06": -11.3, "DD-PBE0": -11.5, "HISS": -13.0, "HSE06, relaxed": -11.1}, "range_in_decades": 2.1, "log10_of_D_at_the_edge": {"r²SCAN": -10.9, "HSE06": -11.3, "HSE06, relaxed": -11.1}}, "400 °C": {"log10_of_D_in_cm²/s": {"r²SCAN": -9.6, "HSE06": -10.0, "DD-PBE0": -10.1, "HISS": -11.4, "HSE06, relaxed": -9.7}, "range_in_decades": 1.8, "log10_of_D_at_the_edge": {"r²SCAN": -9.6, "HSE06": -10.0, "DD-PBE0": -12.1, "HISS": -12.5, "HSE06, relaxed": -9.8}}}, "Arrhenius_fit_of_D": {"activation_energy_eV": {"r²SCAN": 1.04, "HSE06": 1.08, "DD-PBE0": 1.1, "HISS": 1.3, "HSE06, relaxed": 1.06}, "log10_of_D0_in_cm²/s": {"r²SCAN": -1.8, "HSE06": -1.9, "DD-PBE0": -1.9, "HISS": -1.6, "HSE06, relaxed": -1.8}}, "notes": ["The defect was undone at 41 minima of charge +2, and the film gained under 0.05 eV at each.", "At 540 eV, 1 of the search's low minima became the same structure as another, which is counted once."], "run_times": ["rough r²SCAN relaxations of a search, in our DFT code, 179 runs (174 atoms): 8 to 47 s each on one H200.", "rough r²SCAN searches for saddles, from guesses or nudged elastic bands, with their descents, in our DFT code, 210 runs (173 atoms): 31 to 165 s each on one H200.", "rough r²SCAN nudged elastic bands with twice the images, and their saddles and descents, in our DFT code, 5 runs (173 atoms): 47 to 105 s each on one H200.", "r²SCAN relaxation and single point, in our DFT code, 9 runs (173 atoms): 12 to 19 s each on one H200.", "single points in HSE06, DD-PBE0, HISS, with the search for lower states, in our DFT code, 15 runs (173 atoms): 37 to 51 s each on one H200.", "HSE06 relaxation and single point, in our DFT code, 9 runs (173 atoms): 20 to 29 s each on one H200.", "the whole cell's rough r²SCAN force constants, by finite differences, in our DFT code, 15 runs (173 atoms): 124 to 167 s each on one H200.", "r²SCAN saddle search and single point, in our DFT code, 6 runs (173 atoms): 14 to 21 s each on one H200.", "HSE06 saddle search and single point, in our DFT code, 6 runs (173 atoms): 28 to 37 s each on one H200.", "the molecule O₂ in each method, in our DFT code (2 atoms): 291 s on 8 vCPUs (AMD EPYC)."]}